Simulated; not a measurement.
{"material": "amorphous Si₈₈Y₁₂ oxynitride with 14% N", "family": "silicate, aluminate and oxynitride glasses", "design": {"Al": 0, "Mg": 0, "Sr": 0, "La": 0, "Y": 12, "Sc": 0, "Ta": 0, "Ti": 0, "nitrogen": 14}, "nominal_atomic_percent": {"Si": 31.28, "Y": 4.27, "O": 55.43, "N": 9.02}, "method": "One small cell of this glass, which a learned potential quenched from the melt. r²SCAN in the DFT code relaxed the atoms without spin, in a cell whose volume the potential had set, and HSE06 was run on the result. A gap lies between a cell's highest filled and lowest empty levels at Γ, so tail and defect states count. The formation energy is from the elements' crystals and O₂ and N₂ molecules, with no correction. The quench is many orders of magnitude faster than any real melt's, and the glass has no hydrogen or pores, so a deposited film may be denser or lighter. This composition may crystallise, unmix or lose nitrogen when it is really melted.", "check_against_measurements": "None of these values has been checked against measurements.", "atoms_in_the_cell": {"N": 7, "O": 44, "Si": 25, "Y": 3}, "shows_crystalline_order": false, "formation_energy_ev_per_atom": -2.681, "r2scan_gap_ev": 3.443, "hse06_gap_ev": 4.379, "relaxation": {"converged": true, "steps": 8, "energy_change_ev": -0.13, "largest_force_left_ev_per_angstrom": 0.052}, "structure_from_the_learned_potential": {"cubic_cell_side_angstrom": 10.357, "positions_angstrom": {"N": [[2.351, 8.228, 0.381], [7.01, 2.588, 1.129], [3.763, 7.717, 7.922], [3.042, 2.62, 8.466], [4.118, 5.002, 7.032], [8.07, 2.562, 8.88], [5.804, 7.483, 0.508]], "O": [[1.47, 8.88, 7.043], [7.11, 5.982, 4.209], [2.224, 1.879, 3.465], [1.355, 9.991, 2.328], [8.037, 8.099, 9.486], [6.864, 4.935, 10.129], [1.276, 6.67, 8.508], [8.115, 4.476, 7.082], [7.91, 1.081, 3.231], [1.47, 1.126, 6.82], [9.227, 4.128, 0.388], [2.15, 6.554, 6.056], [6.657, 10.05, 1.384], [0.371, 1.941, 9.016], [9.146, 7.554, 4.552], [9.694, 5.076, 4.836], [2.036, 10.078, 4.751], [3.855, 2.501, 5.885], [4.086, 0.186, 9.006], [8.677, 10.01, 5.366], [4.634, 6.73, 4.99], [8.944, 0.058, 8.38], [8.025, 2.095, 5.889], [6.802, 8.164, 5.594], [4.307, 5.556, 9.673], [5.182, 4.679, 1.63], [4.103, 9.566, 1.868], [4.494, 2.423, 0.322], [5.863, 2.917, 7.463], [2.939, 4.705, 4.46], [0.872, 3.666, 6.957], [6.147, 6.624, 8.27], [9.072, 8.039, 7.121], [0.082, 8.624, 9.466], [2.474, 0.773, 0.393], [8.918, 0.932, 0.553], [5.882, 8.157, 3.149], [8.963, 5.906, 2.385], [0.315, 6.284, 0.464], [5.972, 9.127, 8.388], [0.683, 4.303, 2.302], [5.108, 2.349, 2.949], [3.828, 9.99, 6.557], [10.239, 1.349, 4.22]], "Si": [[8.637, 1.117, 4.7], [4.416, 9.335, 7.996], [2.178, 7.466, 7.402], [2.535, 9.656, 1.161], [5.399, 3.029, 1.545], [7.619, 1.038, 1.59], [6.478, 7.859, 9.291], [5.53, 5.691, 0.402], [8.396, 8.471, 5.666], [7.768, 3.577, 10.281], [1.247, 0.608, 3.592], [9.222, 1.367, 9.326], [3.517, 1.531, 9.752], [1.426, 2.409, 7.844], [9.134, 8.843, 8.596], [4.252, 3.254, 7.248], [1.085, 7.477, 10.05], [2.178, 10.14, 6.363], [4.579, 6.177, 8.192], [6.071, 7.223, 4.46], [10.035, 5.13, 1.393], [7.508, 3.007, 7.275], [5.583, 8.808, 1.685], [3.508, 5.684, 5.551], [8.736, 6.065, 3.962]], "Y": [[4.126, 1.219, 4.315], [9.96, 5.416, 6.999], [1.14, 3.69, 4.238]]}}, "structure_relaxed_by_dft": {"cubic_cell_side_angstrom": 10.357, "positions_angstrom": {"N": [[2.322, 8.228, 0.371], [7.007, 2.616, 1.148], [3.772, 7.703, 7.948], [3.056, 2.567, 8.495], [4.122, 4.981, 7.043], [8.053, 2.574, 8.875], [5.778, 7.491, 0.483]], "O": [[1.504, 8.865, 7.002], [7.127, 5.965, 4.212], [2.252, 1.89, 3.396], [1.358, 9.941, 2.373], [8.046, 8.081, 9.49], [6.814, 4.912, 10.112], [1.258, 6.688, 8.486], [8.089, 4.473, 7.052], [7.932, 1.097, 3.232], [1.432, 1.085, 6.897], [9.205, 4.16, 0.354], [2.168, 6.524, 6.058], [6.626, 10.064, 1.428], [0.35, 1.921, 9.074], [9.169, 7.513, 4.571], [9.726, 5.025, 4.792], [2.131, 10.162, 4.768], [3.791, 2.498, 5.908], [4.108, 0.138, 9.126], [8.702, 10.0, 5.329], [4.661, 6.725, 5.019], [8.884, 0.081, 8.365], [8.047, 2.082, 5.881], [6.816, 8.181, 5.547], [4.299, 5.529, 9.676], [5.165, 4.705, 1.654], [4.092, 9.557, 1.868], [4.504, 2.403, 0.368], [5.852, 2.895, 7.427], [3.0, 4.717, 4.424], [0.881, 3.635, 7.03], [6.154, 6.609, 8.266], [9.041, 8.074, 7.111], [0.097, 8.704, 9.409], [2.446, 0.78, 0.444], [8.886, 0.927, 0.552], [5.87, 8.112, 3.127], [8.95, 5.897, 2.379], [0.195, 6.374, 0.398], [5.989, 9.13, 8.383], [0.734, 4.39, 2.173], [5.137, 2.386, 2.99], [3.845, 10.021, 6.636], [10.275, 1.351, 4.218]], "Si": [[8.674, 1.118, 4.688], [4.416, 9.332, 8.059], [2.191, 7.454, 7.39], [2.524, 9.635, 1.171], [5.392, 3.056, 1.576], [7.595, 1.055, 1.594], [6.487, 7.85, 9.275], [5.507, 5.691, 0.406], [8.41, 8.465, 5.638], [7.748, 3.59, 10.28], [1.286, 0.619, 3.589], [9.185, 1.368, 9.332], [3.515, 1.509, 9.816], [1.419, 2.378, 7.91], [9.12, 8.863, 8.581], [4.231, 3.228, 7.264], [1.05, 7.522, 10.016], [2.211, 10.163, 6.387], [4.584, 6.16, 8.204], [6.084, 7.197, 4.45], [10.006, 5.186, 1.337], [7.495, 2.998, 7.264], [5.562, 8.8, 1.681], [3.527, 5.668, 5.551], [8.749, 6.036, 3.96]], "Y": [[4.145, 1.242, 4.322], [9.972, 5.342, 6.992], [1.196, 3.745, 4.078]]}}, "run_times": ["a learned potential's quench at 7 K/ps in LAMMPS, 4 melts to a run, 4 runs (397 to 402 atoms): 2,911 to 4,230 s each on 4 vCPUs (AMD EPYC, Intel Xeon).", "a learned potential's quench of 6 small cells in LAMMPS (79 atoms): 269 s on 4 vCPUs (AMD EPYC).", "r²SCAN relaxation, 6 runs (79 to 81 atoms): 29 to 46 s each on 16 vCPUs (AMD EPYC, Intel Xeon).", "r²SCAN single point, 6 runs (79 to 81 atoms): 5 to 9 s each on 16 vCPUs (AMD EPYC, Intel Xeon).", "HSE06 single point, 6 runs (79 to 81 atoms): 12 to 59 s each on 16 vCPUs (AMD EPYC, Intel Xeon)."]}